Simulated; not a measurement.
{"property": "energy of slip along a plane", "host": "Ge", "host_structure": "diamond-cubic", "slip": "slip by 1/6[1 1 -2] on (1 1 1), in the glide set", "condition": "2×10²⁰ free holes per cm³", "series": ["The slip by 1/6[1 1 -2] on (1 1 1), in the glide set in diamond-cubic Ge, by free carriers"], "definition": "It's the generalised stacking-fault energy: the excess over the perfect crystal, for each unit of area, as the crystal above a plane slips on that below. Its highest value is the unstable fault energy, and isn't a dislocation's Peierls barrier. On the straight path the atoms and the cell relax only along the normal. No atom relaxes along the vector, and the plane keeps its smallest cell, so a lower route may exist. The carriers have a uniform background of opposite charge in place of dopants, in the neutral crystal's lattice. The smearing weakens their binding, and a deep level can draw only on the carriers of this short cell.", "method": "r²SCAN, with plane waves and PAW, in a leaning periodic cell of 14 atoms with no vacuum, and one slip plane in its 23 Å. The learned potential PET-MAD mapped 99 shifts, up to 0.8 Å to either side of the straight path, in the unstrained neutral crystal. It found no route over 4% lower, and r²SCAN's top fell by under 2% when it was shaken and freed sideways. The plane waves faded out smoothly about a cutoff of 360 eV, with Gaussian smearing of 0.1 eV, and energies are taken to zero width. It was relaxed on 9×9×1 (generalised) k-points, and its energy is on 20×20×2 (generalised). The DFT code's search for lower electronic states ran on each final structure, and included magnetic ones. HSE06, PBEsol and LDA repeated the highest points and the end as single points on r²SCAN's structures, at 300, 300 and 300 eV. The structures were scaled by 1.000 for PBEsol and 0.991 for LDA, which brings the pure host to that functional's own volume. HSE06 took the coarser mesh, and its energies add r²SCAN's change from that to the finer one. There is no spin–orbit coupling, and no vibration or temperature. Neighbours are listed out to 3.00 Å, or to 1.22 times the nearest one's distance if that is more.", "known_errors": "The energy of slip hasn't been checked against measurements. Cells half as long again moved six curves' tops by 0.3% on average. A search on a wider grid, with about four times the points, found no lower unbroken path for any of 20 curves drawn at random. The effect of strain or of carriers hasn't been checked against measurements.", "doubts": ["Some of these results are doubtful; see the notes after them."], "geometry_r2SCAN": {"vector_in_the_printed_cells_ang": [2.007, 1.159, 0.0], "its_length_ang": 2.318, "gap_between_the_atomic_planes_ang": 0.819}, "straight_path": {"highest_energy_mJ_per_m2": {"r2SCAN": 1622, "HSE06": 1674, "PBEsol": 1459, "LDA": 1521}, "agreement": "The methods agree on the sign. They span 215, or 14% of their mean size.", "its_share_of_the_vector": 0.5, "steepest_slope_r2SCAN_GPa": 22.44, "curve_r2SCAN": {"share_of_the_vector": [0.1, 0.2, 0.3, 0.4, 0.5, 0.6, 0.7, 0.8, 0.9, 1.0], "energy_mJ_per_m2": [247, 743, 1203, 1506, 1622, 1534, 1248, 802, 315, 75.2], "restoring_stress_GPa": [18.36, 21.85, 16.58, 9.05, 0.71, -8.13, -16.1, -21.46, -18.02, 0.0], "expansion_along_the_normal_ang": [0.04, 0.14, 0.24, 0.32, 0.33, 0.3, 0.22, 0.14, 0.07, 0.04], "shortest_distance_across_the_plane_ang": ["Ge–Ge 2.38", "Ge–Ge 2.35", "Ge–Ge 2.34", "Ge–Ge 2.34", "Ge–Ge 2.34", "Ge–Ge 2.34", "Ge–Ge 2.33", "Ge–Ge 2.35", "Ge–Ge 2.38", "Ge–Ge 2.46"]}, "at_the_highest_point_r2SCAN": {"on_the_coarser_mesh_mJ_per_m2": 1601, "nearest_inequivalent_atoms": [{"element": "Ge", "height_ang": -3.86, "neighbours_ang": "3 Ge at 2.457, 1 Ge at 2.463", "bader_charge_e": 0.02}, {"element": "Ge", "height_ang": -3.04, "neighbours_ang": "1 Ge at 2.439, 3 Ge at 2.457", "bader_charge_e": 0.03}, {"element": "Ge", "height_ang": -0.6, "neighbours_ang": "2 Ge at 2.341, 1 Ge at 2.439", "bader_charge_e": -0.03}], "cell_ang": [[4.014, 0.0, 0.0], [2.007, 3.476, 0.0], [-1.004, 1.738, 23.276]], "atoms_ang": ["Ge 2.007 1.159 0.273", "Ge 2.007 1.159 2.733", "Ge 4.014 2.317 3.547", "Ge 4.014 2.317 6.010", "Ge 2.007 3.476 6.825", "Ge 2.007 3.476 9.264", "Ge 3.011 1.738 10.469", "Ge 3.011 1.738 12.907", "Ge 1.004 2.897 13.722", "Ge 1.004 2.897 16.185", "Ge 3.011 4.056 17.000", "Ge 3.011 4.056 19.460", "Ge 3.011 1.738 20.274", "Ge 3.011 1.738 22.734"]}}, "energy_at_the_straight_path's_end_mJ_per_m2": {"r2SCAN": 75.2, "HSE06": 65.7, "PBEsol": 68.5, "LDA": 70.4}, "perfect_crystal_r2SCAN": {"space_group": "Fd-3m (227)", "unstrained_cell_to_which_the_indices_refer": {"a_ang": 5.677, "b_ang": 5.677, "c_ang": 5.677, "alpha": 90.0, "beta": 90.0, "gamma": 90.0}, "bulk_modulus_at_fixed_shape_and_sites_GPa": 72, "unstrained_gap_eV": 0.36, "atoms": [{"element": "Ge", "neighbours_ang": "4 Ge at 2.458", "bader_charge_e": 0.0}]}, "notes_on_the_results": {"doubts": ["In HSE06 the DFT code warned of gap_may_close. That is a numerical caution on a cell with little or no gap, and not a finding."]}, "run_times": ["r²SCAN relaxation of the perfect crystal, in the DFT code (2 atoms): 8 s on 8 vCPUs (AMD EPYC).", "a search of paths of slip on the learned potential PET-MAD (8 atoms): 23 s on 16 vCPUs (AMD EPYC).", "r²SCAN single points of the perfect crystal, in the DFT code (14 atoms): 41 s on 8 vCPUs (AMD EPYC).", "r²SCAN relaxations and single points along a slip, in the DFT code, 2 runs (14 atoms): 84 to 453 s each on 16 vCPUs (AMD EPYC).", "HSE06 single points on r²SCAN's structures, in the DFT code (14 atoms): 19 s on one H200.", "PBEsol search for the perfect crystal's volume, in the DFT code (2 atoms): 3 s on 8 vCPUs (AMD EPYC).", "PBEsol single points on r²SCAN's structures, in the DFT code (14 atoms): 41 s on 16 vCPUs (AMD EPYC).", "LDA search for the perfect crystal's volume, in the DFT code (2 atoms): 4 s on 8 vCPUs (AMD EPYC).", "LDA single points on r²SCAN's structures, in the DFT code (14 atoms): 37 s on 16 vCPUs (AMD EPYC)."]}